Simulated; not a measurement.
{"material": "amorphous Ge₃₄Te₆₆", "family": "chalcogenide glasses", "design": {"Ge": 34, "As": 0, "Sb": 0, "Si": 0, "Ga": 0, "chalcogens": {"Te": 100}}, "nominal_atomic_percent": {"Ge": 34, "Te": 66.0}, "method": "One small cell of this glass, which a learned potential quenched from the melt. r²SCAN-D3 in the DFT code relaxed the atoms without spin, in a cell whose volume the potential had set, and HSE06 was run on the result. A gap lies between a cell's highest filled and lowest empty levels at Γ. The gap without tail states leaves about four orbitals per hundred atoms out of each band. The formation energy is from the elements' crystals, with no correction. The quench is many orders of magnitude faster than any real melt's, and the glass has no hydrogen or pores, so a deposited film may be denser or lighter. This composition may crystallise or unmix when it is really melted. In tests r²SCAN-D3 lowered the potential's resting cells by 20 to 75 meV/atom, so the potential's structures are approximate.", "check_against_measurements": "None of these values has been checked against measurements.", "atoms_in_the_cell": {"Ge": 27, "Te": 53}, "shows_crystalline_order": false, "formation_energy_ev_per_atom": 0.058, "r2scan_gap_ev": 0.649, "r2scan_gap_without_tail_states_ev": 0.938, "hse06_gap_ev": 0.925, "hse06_gap_without_tail_states_ev": 1.273, "relaxation": {"converged": true, "steps": 19, "energy_change_ev": -2.602, "largest_force_left_ev_per_angstrom": 0.07}, "structure_from_the_learned_potential": {"cubic_cell_side_angstrom": 13.973, "positions_angstrom": {"Ge": [[6.222, 0.302, 4.068], [7.601, 3.9, 4.075], [0.03, 1.352, 3.724], [7.544, 12.218, 11.733], [7.752, 9.007, 7.526], [1.454, 9.87, 11.489], [5.513, 0.784, 0.397], [0.498, 0.571, 7.614], [0.159, 2.299, 13.742], [7.341, 4.704, 0.359], [11.317, 2.596, 5.766], [5.31, 10.644, 3.618], [9.63, 7.555, 3.894], [11.387, 12.828, 6.675], [0.663, 6.18, 12.724], [9.516, 5.686, 7.403], [10.995, 12.673, 10.106], [11.64, 8.898, 2.649], [2.894, 8.6, 5.713], [4.599, 6.001, 7.968], [8.048, 7.094, 10.976], [8.249, 5.018, 9.564], [11.124, 4.584, 12.212], [12.995, 9.648, 13.648], [3.978, 13.822, 7.084], [4.335, 12.493, 11.231], [11.878, 4.491, 4.297]], "Te": [[13.083, 10.199, 4.463], [1.127, 8.764, 7.663], [5.098, 1.914, 5.759], [9.956, 8.005, 8.916], [6.048, 6.746, 13.058], [4.807, 10.339, 6.192], [3.901, 6.192, 5.44], [6.285, 13.468, 9.786], [7.794, 12.636, 5.38], [3.884, 2.429, 2.052], [9.567, 13.864, 8.288], [2.027, 4.143, 13.676], [12.897, 9.354, 11.026], [11.449, 0.118, 12.26], [7.6, 6.817, 5.867], [8.825, 2.891, 6.439], [2.653, 11.286, 9.639], [11.773, 3.236, 0.406], [4.327, 12.933, 2.779], [7.88, 10.84, 3.22], [13.933, 1.063, 11.431], [1.877, 9.309, 3.412], [2.61, 1.203, 8.968], [5.764, 8.075, 9.238], [7.904, 1.633, 2.574], [1.554, 13.816, 5.327], [10.971, 10.723, 0.901], [10.672, 10.404, 5.978], [7.272, 8.372, 1.088], [9.697, 3.118, 10.581], [3.327, 0.334, 12.757], [0.742, 0.358, 1.443], [6.038, 3.773, 8.716], [5.612, 10.762, 12.723], [4.53, 4.148, 11.174], [6.545, 2.716, 12.619], [13.356, 7.35, 0.92], [8.367, 13.804, 13.578], [9.767, 5.093, 2.702], [11.659, 6.738, 5.617], [0.356, 6.149, 7.327], [1.214, 11.087, 13.781], [2.706, 7.629, 11.84], [5.273, 4.779, 2.233], [13.147, 5.282, 10.763], [0.385, 3.947, 3.679], [9.877, 6.707, 13.026], [4.552, 8.674, 2.13], [12.96, 2.714, 7.779], [13.287, 12.306, 8.562], [9.497, 10.661, 10.978], [2.376, 5.16, 9.133], [11.535, 0.404, 4.297]]}}, "structure_relaxed_by_dft": {"cubic_cell_side_angstrom": 13.973, "positions_angstrom": {"Ge": [[6.318, 0.252, 4.162], [7.537, 3.778, 4.019], [13.883, 1.446, 3.812], [7.758, 12.414, 11.492], [7.509, 8.905, 7.471], [1.453, 9.797, 11.454], [5.712, 0.977, 0.597], [0.57, 0.514, 7.891], [0.369, 2.527, 13.923], [7.442, 4.821, 0.267], [11.188, 2.708, 5.971], [5.305, 10.626, 3.576], [9.532, 7.399, 3.927], [11.673, 12.964, 6.884], [0.725, 6.159, 12.709], [9.352, 5.61, 7.379], [11.081, 12.924, 10.211], [11.246, 8.726, 2.429], [2.968, 8.503, 5.686], [4.42, 5.788, 8.008], [8.344, 6.783, 11.105], [8.091, 4.913, 9.479], [11.188, 4.503, 12.172], [12.906, 9.478, 13.428], [3.833, 13.765, 6.555], [4.388, 12.481, 11.155], [11.854, 4.649, 4.586]], "Te": [[11.474, 10.956, 3.738], [1.159, 8.831, 7.561], [5.207, 1.958, 5.792], [9.71, 7.841, 9.046], [6.317, 7.03, 12.974], [4.918, 10.179, 6.151], [3.899, 6.022, 5.467], [6.23, 13.513, 9.619], [7.858, 12.538, 5.44], [4.067, 2.54, 2.06], [9.651, 0.097, 8.395], [2.199, 4.488, 0.154], [12.957, 9.123, 10.808], [11.632, 0.276, 12.373], [7.512, 6.788, 5.699], [8.628, 2.682, 6.362], [2.937, 10.961, 9.651], [11.863, 3.223, 0.413], [4.284, 13.012, 3.005], [7.867, 10.895, 3.19], [0.8, 1.208, 11.677], [1.811, 9.221, 3.487], [2.969, 1.044, 8.792], [5.551, 7.842, 9.097], [7.86, 1.505, 2.404], [1.151, 13.658, 5.434], [10.788, 10.554, 0.465], [10.796, 10.469, 6.457], [7.457, 8.079, 1.316], [9.826, 3.135, 10.392], [3.09, 13.963, 12.895], [0.727, 0.481, 1.557], [5.72, 3.669, 9.076], [5.896, 11.208, 12.882], [4.115, 4.041, 11.572], [6.432, 2.795, 12.613], [13.315, 7.165, 0.719], [8.887, 0.096, 13.177], [9.818, 4.914, 2.854], [11.918, 7.121, 5.328], [0.328, 6.249, 7.407], [0.962, 11.11, 13.658], [2.719, 7.581, 11.855], [5.346, 5.012, 2.001], [13.351, 4.89, 10.846], [0.313, 3.997, 3.844], [10.226, 6.761, 12.944], [4.259, 8.708, 2.191], [12.982, 2.612, 7.946], [13.421, 12.31, 9.055], [9.618, 10.785, 10.638], [2.192, 4.853, 8.955], [11.355, 0.915, 4.085]]}}, "run_times": ["a learned potential's quench at 0.5 K/ps in LAMMPS, 4 melts to a run, 4 runs (400 atoms): 4,054 to 4,507 s each on 4 vCPUs (Intel Xeon).", "a learned potential's quench of 6 small cells in LAMMPS (80 atoms): 219 s on 4 vCPUs (AMD EPYC).", "r²SCAN-D3 relaxation, 6 runs (79 to 80 atoms): 255 to 1,025 s each on 16 vCPUs (AMD EPYC, Intel Xeon).", "r²SCAN-D3 single point, 6 runs (79 to 80 atoms): 9 to 16 s each on 16 vCPUs (AMD EPYC, Intel Xeon).", "HSE06 single point, 6 runs (79 to 80 atoms): 25 to 80 s each on 16 vCPUs (AMD EPYC, Intel Xeon)."]}